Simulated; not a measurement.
{"series": "Competing phases: rock-salt MgO with n times 1 Be for Mg, in the lowest arrangement found, stress-free", "what_changes": "the share", "about": "These values are gathered from the members' own records, and the series may have further members that aren't given here. A pair of members is compared in the methods that have both. The methods disagree on it if two put it in opposite orders, each by more than any stated margin, and it's otherwise too close to tell if one is within that margin. Signs are counted likewise. A percentage is null where the mean size is within the margin. Agreement between methods doesn't show that they're right.", "quantities": [{"quantity": "the wurtzite phase's energy over the rock-salt one's, in meV per formula unit", "methods_and_checks": [{"for": ["n = 0"], "about": "DFT in VASP at 0 K, in small ordered cells, from structures that the learned potential PET-MAD proposed. Each functional has its own relaxations, but for HSE06, which is on the r²SCAN+rVV10 structures. Of the checks against measurements that bear on such cells, r²SCAN+rVV10 passed 1 and missed none, as the members' records say."}, {"for": ["n = 1 in 16 formula units, Mg₁₅BeO₁₆", "n = 2 in 16 formula units, Mg₁₄Be₂O₁₆", "n = 3 in 16 formula units, Mg₁₃Be₃O₁₆", "n = 4 in 16 formula units, Mg₁₂Be₄O₁₆", "n = 5 in 16 formula units, Mg₁₁Be₅O₁₆", "n = 6 in 16 formula units, Mg₁₀Be₆O₁₆", "n = 8 in 16 formula units, Mg₈Be₈O₁₆", "n = 12 in 16 formula units, Mg₄Be₁₂O₁₆"], "about": "DFT in VASP at 0 K, in small ordered cells, from structures that the learned potential PET-MAD proposed. Each functional has its own relaxations, but for HSE06, which is on the r²SCAN+rVV10 structures. Of the checks against measurements that bear on such cells, r²SCAN+rVV10 passed 1 and missed none, as the members' records say. A doped cell is one arrangement in one shape of cell, either of which can decide the sign of a change."}], "members": [{"member": "n = 0", "r²SCAN+rVV10": 155.3, "PBEsol": 132.8, "LDA": 162.3, "HSE06": 102.7}, {"member": "n = 1 in 16 formula units, Mg₁₅BeO₁₆", "r²SCAN+rVV10": 121.4, "PBEsol": 101.9, "LDA": 128.9, "HSE06": 74.0}, {"member": "n = 2 in 16 formula units, Mg₁₄Be₂O₁₆", "r²SCAN+rVV10": 78.8, "PBEsol": 61.0, "LDA": 84.7, "HSE06": 35.5}, {"member": "n = 3 in 16 formula units, Mg₁₃Be₃O₁₆", "r²SCAN+rVV10": 46.6, "PBEsol": 29.4, "LDA": 48.0, "HSE06": 10.1}, {"member": "n = 4 in 16 formula units, Mg₁₂Be₄O₁₆", "r²SCAN+rVV10": -0.2, "PBEsol": -18.2, "LDA": -5.1, "HSE06": -31.0}, {"member": "n = 5 in 16 formula units, Mg₁₁Be₅O₁₆", "note": "As the cell repeats, its added Be atoms form endless rows of sites under 4 Å apart. From some starts the learned potential relaxed the rock-salt cell into another structure, which it put about 73 meV per formula unit lower, so that cell is probably only metastable.", "r²SCAN+rVV10": -45.2, "PBEsol": -65.3, "LDA": -53.0, "HSE06": -78.3}, {"member": "n = 6 in 16 formula units, Mg₁₀Be₆O₁₆", "note": "As the cell repeats, its added Be atoms form endless rows of sites under 4 Å apart, with the arrangement that is lowest in r²SCAN+rVV10 and the LDA. As the cell repeats, its added Be atoms form an endless network of sites under 4 Å apart, with the arrangement that is lowest in PBEsol. The rock-salt cell ends in another form in PBEsol than in r²SCAN+rVV10 and the LDA, so their values are for different structures, in which some distances differ by about 1.1 Å or more, even at one volume. From some starts the learned potential relaxed the rock-salt cell into another structure, which it put about 77 meV per formula unit lower, so that cell is probably only metastable. The rock-salt cell is far from the ideal phase, since in PBEsol no element of its cations has a mean coordination of over 4.4. The functionals end in different forms of the rock-salt cell, whose framework's bonds number 78 in r²SCAN+rVV10, 73 in PBEsol and 78 in the LDA. HSE06's energy for the rock-salt cell isn't for the form that r²SCAN+rVV10 kept, but for another of that functional's relaxed forms, which HSE06 puts 10 meV per formula unit lower.", "r²SCAN+rVV10": -57.1, "PBEsol": -73.3, "LDA": -72.1, "HSE06": -76.4}, {"member": "n = 8 in 16 formula units, Mg₈Be₈O₁₆", "note": "As the cell repeats, its added Be atoms form an endless network of sites under 4 Å apart. From some starts the learned potential relaxed the rock-salt cell into another structure, which it put about 142 meV per formula unit lower, so that cell is probably only metastable. The rock-salt cell is far from the ideal phase, since no element of its cations has a mean coordination of over 4.7.", "r²SCAN+rVV10": -143.6, "PBEsol": -132.2, "LDA": -139.3, "HSE06": -129.8}, {"member": "n = 12 in 16 formula units, Mg₄Be₁₂O₁₆", "note": "It has no value, as its own record explains."}], "agreement": {"margin": 1.5, "all methods": {"on_each_member's_sign": {"agree": 7, "disagree": 0, "too_close_to_tell": 1}, "on_each_pair's_order": {"agree": 27, "disagree": 1}}, "PBEsol against r²SCAN+rVV10": {"on_each_member's_sign": {"agree": 7, "disagree": 0, "too_close_to_tell": 1}, "on_each_pair's_order": {"agree": 28, "disagree": 0}, "mean_difference": -15.0, "mean_absolute_difference_as_percent_of_the_mean_size": 22.0, "mean_absolute_difference_in_changes_between_members_as_percent_of_their_mean_size": 7.8}, "LDA against r²SCAN+rVV10": {"on_each_member's_sign": {"agree": 7, "disagree": 0, "too_close_to_tell": 1}, "on_each_pair's_order": {"agree": 28, "disagree": 0}, "mean_difference": -0.2, "mean_absolute_difference_as_percent_of_the_mean_size": 8.3, "mean_absolute_difference_in_changes_between_members_as_percent_of_their_mean_size": 7.8}, "HSE06 against r²SCAN+rVV10": {"on_each_member's_sign": {"agree": 7, "disagree": 0, "too_close_to_tell": 1}, "on_each_pair's_order": {"agree": 27, "disagree": 1}, "mean_difference": -31.2, "mean_absolute_difference_as_percent_of_the_mean_size": 42.7, "mean_absolute_difference_in_changes_between_members_as_percent_of_their_mean_size": 19.0}}}, {"quantity": "its energy over the compounds into which it could split, in meV per formula unit", "methods_and_checks": ["DFT in VASP at 0 K, in small ordered cells, from structures that the learned potential PET-MAD proposed. Each functional has its own relaxations, but for HSE06, which is on the r²SCAN+rVV10 structures. For such cells it has no check against measurements. A doped cell is one arrangement in one shape of cell, either of which can decide the sign of a change."], "members": [{"member": "n = 1 in 16 formula units, Mg₁₅BeO₁₆", "r²SCAN+rVV10": 106.1, "PBEsol": 100.9, "LDA": 104.1, "HSE06": 106.4}, {"member": "n = 2 in 16 formula units, Mg₁₄Be₂O₁₆", "r²SCAN+rVV10": 183.1, "PBEsol": 175.1, "LDA": 182.4, "HSE06": 181.1}, {"member": "n = 3 in 16 formula units, Mg₁₃Be₃O₁₆", "r²SCAN+rVV10": 231.2, "PBEsol": 222.5, "LDA": 234.5, "HSE06": 225.6}, {"member": "n = 4 in 16 formula units, Mg₁₂Be₄O₁₆", "r²SCAN+rVV10": 250.1, "PBEsol": 242.5, "LDA": 258.6, "HSE06": 239.7}, {"member": "n = 5 in 16 formula units, Mg₁₁Be₅O₁₆", "note": "As the cell repeats, its added Be atoms form endless rows of sites under 4 Å apart. From some starts the learned potential relaxed the rock-salt cell into another structure, which it put about 73 meV per formula unit lower, so that cell is probably only metastable.", "r²SCAN+rVV10": 320.5, "PBEsol": 315.1, "LDA": 332.2, "HSE06": 316.2}, {"member": "n = 6 in 16 formula units, Mg₁₀Be₆O₁₆", "note": "As the cell repeats, its added Be atoms form endless rows of sites under 4 Å apart, with the arrangement that is lowest in r²SCAN+rVV10 and the LDA. As the cell repeats, its added Be atoms form an endless network of sites under 4 Å apart, with the arrangement that is lowest in PBEsol. The rock-salt cell ends in another form in PBEsol than in r²SCAN+rVV10 and the LDA, so their values are for different structures, in which some distances differ by about 1.1 Å or more, even at one volume. From some starts the learned potential relaxed the rock-salt cell into another structure, which it put about 77 meV per formula unit lower, so that cell is probably only metastable. The rock-salt cell is far from the ideal phase, since in PBEsol no element of its cations has a mean coordination of over 4.4. The functionals end in different forms of the rock-salt cell, whose framework's bonds number 78 in r²SCAN+rVV10, 73 in PBEsol and 78 in the LDA. HSE06's energy for the rock-salt cell isn't for the form that r²SCAN+rVV10 kept, but for another of that functional's relaxed forms, which HSE06 puts 10 meV per formula unit lower.", "r²SCAN+rVV10": 319.7, "PBEsol": 310.3, "LDA": 337.4, "HSE06": 303.8}, {"member": "n = 8 in 16 formula units, Mg₈Be₈O₁₆", "note": "As the cell repeats, its added Be atoms form an endless network of sites under 4 Å apart. From some starts the learned potential relaxed the rock-salt cell into another structure, which it put about 142 meV per formula unit lower, so that cell is probably only metastable. The rock-salt cell is far from the ideal phase, since no element of its cations has a mean coordination of over 4.7.", "r²SCAN+rVV10": 314.1, "PBEsol": 282.0, "LDA": 309.2, "HSE06": 273.8}, {"member": "n = 12 in 16 formula units, Mg₄Be₁₂O₁₆", "note": "It has no value, as its own record explains."}], "agreement": {"margin": 1.5, "all methods": {"on_each_member's_sign": {"agree": 7, "disagree": 0}, "on_each_pair's_order": {"agree": 20, "disagree": 1}}, "PBEsol against r²SCAN+rVV10": {"on_each_member's_sign": {"agree": 7, "disagree": 0}, "on_each_pair's_order": {"agree": 20, "disagree": 0, "too_close_to_tell": 1}, "mean_difference": -10.9, "mean_absolute_difference_as_percent_of_the_mean_size": 4.4, "mean_absolute_difference_in_changes_between_members_as_percent_of_their_mean_size": 9.0}, "LDA against r²SCAN+rVV10": {"on_each_member's_sign": {"agree": 7, "disagree": 0}, "on_each_pair's_order": {"agree": 20, "disagree": 0, "too_close_to_tell": 1}, "mean_difference": 4.8, "mean_absolute_difference_as_percent_of_the_mean_size": 2.8, "mean_absolute_difference_in_changes_between_members_as_percent_of_their_mean_size": 10.4}, "HSE06 against r²SCAN+rVV10": {"on_each_member's_sign": {"agree": 7, "disagree": 0}, "on_each_pair's_order": {"agree": 20, "disagree": 0, "too_close_to_tell": 1}, "mean_difference": -11.2, "mean_absolute_difference_as_percent_of_the_mean_size": 4.6, "mean_absolute_difference_in_changes_between_members_as_percent_of_their_mean_size": 15.6}}}]}